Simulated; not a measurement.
{"title": "Diffusion of Cd through θ-TaN, as an interstitial", "series": ["Cd in conducting nitrides, between the sites", "Guests in θ-TaN, between the sites"], "method": "Plane-wave PAW DFT in our DFT code, in a neutral periodic cell of the ideal crystal, of fixed size, at 0 K, with no zero-point energy or spin–orbit coupling. The learned potential PET-OMat-S 1.0 proposed starting structures, and gives none of the values. r²SCAN relaxed them with quicker settings: a 2×2×2 k-mesh, a smearing of 0.2 eV, coarser grids, larger cores for a host's late metals, and plane waves that fade out around 390 eV. r²SCAN's energies are single points at those structures, on a 6×6×6 mesh (interpolated from a coarser one) with that cutoff at 510 eV and a search for lower electronic and magnetic states, and are extrapolated from a smearing of 0.1 eV to none. PBEsol, RPBE and optB86b-vdW gave single points on the coarse mesh, with spin only where r²SCAN has moments and with those structures stretched to each one's own lattice, and take r²SCAN's correction for the mesh. Tantalum has 13 valence electrons.", "search": "The potential found 15 forms and tried 116 paths between them. r²SCAN then made 27 relaxations, screened the saddles that could matter by single points, and made 16 climbing-image elastic bands, from bent starts. No saddle's vibrations were calculated. Forms in which a whole row of Ta has shifted were set aside, with their lower paths, as only a periodic cell has them. The search lets the guest push out a host atom that stays near, but adds no other defect to the ideal crystal. This is diffusion through the perfect lattice, while in a real film grain boundaries are often much faster.", "definitions": "The migration barrier is the highest saddle of the lowest path found on which the guest can travel without end, over the defect's lowest form. The highest saddle over the guest's own element is the solution energy plus the barrier. The guest comes from hexagonal close-packed Cd. A relaxation volume is by how much the defect would swell the crystal at a fixed shape (which the bulk modulus also assumes), and directions are on the conventional cell's three axes.", "known_errors": "Interstitials' barriers in compounds haven't been checked against measurements. In tests, a final mesh 1.6 times as dense moved 9 barriers by 0.01 eV on average (0.4% of their size, and 0.03 eV at most), and 21 vacancies' formation energies by 0.03 eV on average (1.4% of their size, and 0.13 eV at most). Cells of twice the size moved 14 barriers by 0.09 eV on average (3.0% of their size, and 0.39 eV at most), and 12 vacancies' formation energies by 0.07 eV on average (2.3% of their size, and 0.29 eV at most). VASP in our DFT code's place moved 7 barriers by 0.01 eV on average (0.3% of their size, and 0.02 eV at most), and 4 vacancies' formation energies by 0.01 eV on average (0.3% of their size, and 0.02 eV at most). The search can miss a lower path or form. Of 53 routes that a test searched again, twice as hard and with other potentials, 4 ended with a saddle or a resting form over 0.1 eV lower, and 2 with one that much higher, by up to 23% of the barrier. ", "doubts": ["Some of these results are doubtful; see the notes after them."], "host": {"name": "θ-TaN", "structure": "WC type", "space_group": "P-6m2 (187)", "r²SCAN lattice constants, Å": [2.936, 2.936, 2.885], "r²SCAN bulk modulus, GPa": 357, "supercell": "128 sites, at least 11.54 Å from their images", "formation energy, eV per atom": {"r²SCAN": -1.33, "PBEsol": -1.33, "RPBE": -0.94, "optB86b-vdW": -1.33}, "r²SCAN mean Bader charges, e": {"Ta": 1.66, "N": -1.66}, "r²SCAN chemical potentials, in eV from the pure elements'": {"Ta-rich": {"Ta": 0.0, "N": -2.65}, "N-rich": {"Ta": -2.65, "N": 0.0}}}, "values": {"migration barrier, eV": {"r²SCAN": 2.27, "PBEsol": 2.14, "RPBE": 2.29, "optB86b-vdW": 2.21}, "solution energy, eV": {"r²SCAN": 15.64, "PBEsol": 15.22, "RPBE": 14.77, "optB86b-vdW": 15.05}, "highest saddle over the guest's own element, eV": {"r²SCAN": 17.91, "PBEsol": 17.37, "RPBE": 17.06, "optB86b-vdW": 17.26}, "directions": "That barrier is for travel within the (0 0 1) plane or any equivalent.", "migration barrier in all three dimensions (an upper bound), eV": {"r²SCAN": 3.78, "PBEsol": 3.8, "RPBE": 3.7, "optB86b-vdW": 3.78}, "agreement": "r²SCAN, PBEsol, RPBE and optB86b-vdW put the migration barrier from 2.14 to 2.29 eV, a spread of 7% of r²SCAN's value."}, "rates": {"about": "Each is log₁₀ of a rate in s⁻¹, as ν exp(−E/kT) with that functional's energy. ν is 3.1 THz, the frequency in a sine-shaped well of the limiting hop's r²SCAN height, length and mass. That leaves out the entropy and the number of equivalent hops, which can add two or more decades, and an error of 0.1 eV is 0.75 decades at 400 °C.", "one interstitial's passages over the highest saddle": {"100 °C": {"r²SCAN": -18.2, "PBEsol": -16.5, "RPBE": -18.4, "optB86b-vdW": -17.4}, "400 °C": {"r²SCAN": -4.5, "PBEsol": -3.6, "RPBE": -4.6, "optB86b-vdW": -4.1}, "800 °C": {"r²SCAN": 1.8, "PBEsol": 2.4, "RPBE": 1.8, "optB86b-vdW": 2.1}}}, "the lowest form, in r²SCAN": {"form": "The guest is on a site of Ta, 0.61 Å from its centre. Empty or shared site: Ta (3.5 Å from the guest). An atom of Ta (2.3 Å from the guest) lies off the sites, 2.01 Å from an atom of N. An atom of Ta (4.6 Å from the guest) lies off the sites, 1.92 Å from an atom of N.", "guest's nearest atoms' distances, Å": {"N": [2.14, 2.14, 2.16], "Ta": [2.27, 2.37]}, "guest's Bader charge, e": 0.3, "guest's Bader volume, Å³": 13.0, "guest's moment, μB": 0.0, "relaxation volume, Å³": 30.1, "atoms around the guest (x y z from it, Å)": "N -0.02 1.90 0.98; N 1.64 -0.97 0.98; N -1.67 -0.96 0.98; Ta -0.04 -0.02 -2.27; Ta -0.04 -0.02 2.37; N -0.02 1.97 -2.08; N 1.70 -1.00 -2.08; N -1.78 -1.03 -2.05; Ta 1.44 2.54 -0.61; Ta 2.92 -0.03 -0.61; Ta 1.46 -2.55 -0.62; Ta -1.48 2.54 -0.62; Ta -1.52 -2.56 -0.59; Ta -2.98 -0.03 -0.59; N 2.91 1.68 0.83; N -0.02 -3.40 0.83; N -2.95 1.68 0.83"}, "the highest saddle, in r²SCAN": {"on a hop in which": "the guest moves 1.9 Å, an atom of Ta moves 1.57 Å and an atom of Ta moves 1.11 Å", "guest's nearest atoms' distances, Å": {"N": [1.95, 1.95, 2.25], "Ta": [2.36, 2.4, 2.45, 2.45]}, "guest's Bader charge, e": 0.07, "guest's Bader volume, Å³": 12.1, "guest's moment, μB": 0.02, "relaxation volume, Å³": 27.1, "atoms around the guest (x y z from it, Å)": "N -1.25 1.45 0.41; N 0.63 -1.80 0.41; N 1.93 1.11 0.31; Ta -1.43 -0.82 -1.70; Ta -1.25 -0.72 1.91; Ta 2.00 -0.72 -1.21; Ta 0.38 2.09 -1.21; Ta 1.89 -0.70 1.79; Ta 0.34 1.98 1.79; N -2.62 -1.52 0.30; N 0.41 -1.50 -2.66; N -1.10 1.10 -2.66; N 1.85 1.07 -2.60; Ta 0.35 -3.21 -1.16; Ta -2.61 1.91 -1.16"}, "path": {"about": "Energies here are r²SCAN's with the quicker settings, over form A, which is the lowest with the final ones. These hops can be repeated without end, and each round advances the guest by 2.94 Å along [0 1 0] on average.", "forms": {"A": {"energy, eV": 0.0, "form": "The guest is on a site of Ta, 0.61 Å from its centre. Empty or shared site: Ta (3.5 Å from the guest). An atom of Ta (2.3 Å from the guest) lies off the sites, 2.01 Å from an atom of N. An atom of Ta (4.6 Å from the guest) lies off the sites, 1.92 Å from an atom of N."}, "B": {"energy, eV": 1.23, "form": "The guest lies off the sites, 1.7 Å from the nearest."}}, "hops": [{"from": "A", "to": "B", "in which": "the guest moves 1.9 Å, an atom of Ta moves 1.57 Å and an atom of Ta moves 1.11 Å", "top, eV": 2.23}, {"from": "B", "to": "A", "in which": "the guest moves 1.9 Å, an atom of Ta moves 1.57 Å and an atom of Ta moves 1.11 Å", "top, eV": 2.23}]}, "notes_on_the_results": {"doubts": ["With the quicker settings r²SCAN also found a structure 0.56 eV under the lowest interstitial, in which the defect has come apart or disordered the host. It isn't counted."]}, "run_times": ["r²SCAN relaxation of the perfect supercell, in our DFT code (128 atoms): 56 s on 16 vCPUs (AMD EPYC).", "r²SCAN single points at the full cutoff, on the fine mesh with a search for lower electronic states, and on the coarse mesh, in our DFT code (128 atoms): 532 s on 16 vCPUs (AMD EPYC).", "single points in PBEsol, RPBE, optB86b-vdW, in our DFT code (128 atoms): 117 s on 8 vCPUs (AMD EPYC).", "relaxations of a reference crystal or molecule in each functional, in our DFT code, 8 runs (1 to 2 atoms): 5 to 23 s each on 8 vCPUs (AMD EPYC).", "a search for forms and paths with the learned potential PET-OMat-S 1.0, which only proposes structures, 2 runs (129 atoms): 2,135 to 2,898 s each on 8 vCPUs (AMD EPYC, Intel Xeon).", "a stretch of the search for the lowest path, which is many r²SCAN relaxations and elastic bands, in our DFT code (129 atoms): 717 s on one H100.", "r²SCAN single points at the full cutoff, on the fine mesh with a search for lower electronic states, and on the coarse mesh, in our DFT code, 4 runs (129 atoms): 33 to 64 s each on one H100.", "single points in PBEsol, RPBE, optB86b-vdW, in our DFT code (129 atoms): 46 s on one H100."]}